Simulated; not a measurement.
{"formula": "MgGe2O5", "space_group": "C2/c", "property": "lattice thermal conductivity", "of": {"temperature_K": 300}, "method": {"name": "harmonic phonons by finite displacements in r²SCAN", "program": "Our DFT code for the forces and phonopy 4.13 for the interpolation, with our own scripts for the force constants and sums", "known_error": "In our tests of r²SCAN, 11 of 136 crystals with a measured structure had an imaginary mode, and in 7 crystals whose lowest mode was at 20i to 73i cm⁻¹, VASP's lay within 9 cm⁻¹ of it."}, "notes": ["The remaining notes are on the crystal's structure and ground state.", "The gap in r²SCAN is typically 20 to 30% too narrow, by our tests."], "caution": "Some of these results are doubtful; see the notes after them.", "structure": {"cell": {"a": 6.306, "b": 8.529, "c": 6.874, "beta": 113.87}, "sites": [["Mg", "4e", 0, 0.3217, 0.25], ["Ge", "4a", 0, 0, 0], ["Ge", "4e", 0, 0.6817, 0.25], ["O", "4e", 0, 0.0837, 0.25], ["O", "8f", 0.1262, 0.2007, 0.6181], ["O", "8f", 0.1867, 0.4492, 0.9331]], "relaxed_in": "r²SCAN", "starting_structure": "a guess, made by putting other elements into another crystal's structure, and relaxing or resizing it with learned potentials"}, "values": {"conductivity_W_per_m_K": null}, "ground_state": {"method": "r²SCAN", "program": "our DFT code", "energy_above_hull_meV_per_atom": 90, "magnetic_order": "none"}, "notes_on_the_results": {"notes": ["No conductivity was calculated, since the Boltzmann equation needs every phonon to be real.", "There are imaginary modes at 6 of the 6 wavevectors that were calculated. The lowest calculated mode is 156i cm⁻¹ at Γ. It has 75% of its kinetic energy on O and 19% on Mg. O moves furthest. So the crystal would distort at 0 K, unless zero-point motion prevents it. Heat can make such a structure stable, which harmonic phonons can't show.", "The remaining notes are on the crystal's structure and ground state.", "Another structure of this formula, one built by analogy in space group P-1, lies 56 meV per atom below the crystal."]}, "run_times": {"this_property": ["Our DFT code, r²SCAN single point (16 atoms, 128 k-points): 19 s on 4 vCPUs (AMD EPYC).", "Our DFT code, r²SCAN single point, 122 runs: from 7 s (16 atoms, 128 k-points) to 36 s (32 atoms, 64 k-points) on 16 vCPUs (AMD EPYC), summing to 39 min.", "Our DFT code, r²SCAN DFPT permittivity and Born charges with their ground state (16 atoms, 63 k-points, further k-points of its own for the field's response): 16 s on 16 vCPUs (AMD EPYC).", "phonopy, phonon spectrum and thermal properties from given force constants (16 atoms): 5 s on 4 vCPUs (AMD EPYC).", "phonopy, phonon density of states from given force constants (16 atoms): 3 s on 4 vCPUs (AMD EPYC).", "Together these used 11 vCPU-hours."]}}